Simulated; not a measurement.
{"property": "migration barrier, by several methods", "host": "Ge", "host_structure": "diamond-cubic", "defect": "interstitial K", "charge": 1, "unpaired_electrons": 0, "definition": "The highest point of the lowest path that was found on which the guest can travel without end in at least one direction, counted from the defect's lowest form (a form is a relaxed local minimum), at a fixed charge and spin. As for diffusion in equilibrium, the path needn't pass through that form, though a guest that starts there has to get out of it first. The guest may take a host atom's site while that atom stays beside it (within 3.3 Å for the lowest form, unless the path has a lower one, and about 4.7 Å on the way, or 0.3 Å more in the larger cell). It leaves out the energy to form the defect, and any trapping at others. That path is r²SCAN's, for travel in all three dimensions. Only this charge was tried. It needn't be the stable one at a given Fermi level.", "in_every_method": "The structures are r²SCAN's, in fixed supercells on the host's r²SCAN lattice, and the other methods' values are at those. A method shares the doubts of those that it builds on. There is no zero-point, thermal or spin–orbit term, and the two functionals have no added dispersion term. The values are for supercells with no spin polarisation, and a state with opposite moments on two parts of the defect can be lower. A charged cell has a uniform background, and no correction, which would nearly cancel in a barrier.", "check_against_measurements": "The measured barriers were of guests and vacancies, mostly in silicon, all under 2.1 eV, and none of a halogen. RPA+ and CCSD(T) came no nearer than r²SCAN. The search can miss a lower form or path, which no later method would mend, and a measured barrier can include trapping or be along a harder direction.", "methods": [{"method": "r²SCAN", "program": "dft", "how": "Plane-wave PAW DFT, on the host's r²SCAN lattice, with the supercell fixed and all atoms free. Forms were relaxed from many starts and joined by climbing-image elastic bands, in r²SCAN at 420 eV, in 64 sites with 2×2×2 k-points. The search then went on from its low forms and hops in 216 sites with one mean-value k-point. In all it took 50 relaxations and 41 bands in r²SCAN. r²SCAN's barrier is from single points on the deciding structures, at 520 eV with 2×2×2 k-points. Those runs were made earlier, and aren't among the times below.", "known_error": "It missed 20 measured barriers in covalent semiconductors by 0.11 eV on average (at worst 0.75 too low).", "barrier_eV": 1.36}, {"method": "HSE06", "program": "dft", "how": "r²SCAN's value, plus the change from r²SCAN to HSE06 in self-consistent single points, in 64 sites at 520 eV with 2×2×2 k-points.", "known_error": "It missed 20 measured barriers in covalent semiconductors by 0.14 eV on average (at worst 0.76 too low).", "barrier_eV": 1.42}, {"method": "RPA+ on r²SCAN's orbitals", "program": "dft", "how": "r²SCAN's value, plus the change from r²SCAN to exact exchange with random-phase correlation and a local short-range correction, evaluated once on r²SCAN's orbitals. That is for the whole cell of 64 sites at 500 eV, without the cores' correlation, at the one k-point (½, ½, 0).", "known_error": "It missed 19 measured barriers in covalent semiconductors by 0.11 eV on average (at worst 0.78 too low). Another k-point moved its change by up to 0.24 eV in a test with a small gap, and by 0.03 or less in four others.", "barrier_eV": 1.39, "each_run_with_its_scf": ["78.8 minutes on 32 vCPUs, with 26 GiB", "73.3 minutes on 32 vCPUs, with 26 GiB"]}, {"method": "RPA+ on HSE06's orbitals", "program": "dft", "how": "HSE06's value, plus the change from HSE06 to exact exchange with random-phase correlation and a local short-range correction, evaluated once on HSE06's orbitals. That is for the whole cell of 64 sites at 500 eV, without the cores' correlation, at the one k-point (½, ½, 0).", "known_error": "It missed 20 measured barriers in covalent semiconductors by 0.11 eV on average (at worst 0.77 too low). Other k-points moved its change by up to 0.05 eV in five hops in Si and Ge.", "doubts": ["Some of these results are doubtful; see the notes after them."], "barrier_eV": 1.4, "each_run_with_its_scf": ["92.6 minutes on 32 vCPUs, with 33 GiB", "104.8 minutes on 32 vCPUs, with 33 GiB"], "notes_on_the_results": {"doubts": ["The program warned of gap_may_close, as given below."]}}, {"method": "CCSD(T) embedded in RPA+", "program": "dft", "how": "The value in RPA+ on HSE06's orbitals, plus the change when coupled cluster with singles, doubles and perturbative triples replaces it for a region around the defect, in the same cell and at the same k-point. It keeps about 8 to 11 virtual natural orbitals for each occupied one, with an MP2 correction for more. The rest of the crystal stays in RPA+.", "known_error": "It missed 20 measured barriers in covalent semiconductors by 0.11 eV on average (at worst 0.73 too low). A larger region or more virtual orbitals moved it by up to 0.03 eV in five simple closed-shell hops.", "why_null": "It wasn't run, since a region of whole shells, with all the nearest neighbours of the atoms that change, would have over about 48 occupied orbitals, the limit that was set for these machines' memory.", "barrier_eV": null}], "warnings_in_those_runs": {"gap_may_close": "In an SCF for embedding: The band gap may be spurious or overestimated because this calculation uses exact exchange with too few k-points."}, "structures": {"about": "r²SCAN's places in the smaller cell, in Å, of the atoms near the change, at the minimum and then at the saddle, where like atoms are paired by nearness. The saddle needn't lie beside the minimum, so the arrows needn't show a single hop, and an atom's periodic image may be nearer to the guest than the place that is shown.", "unit_cell_ang": [[5.675, 0.0, 0.0], [0.0, 5.675, 0.0], [0.0, 0.0, 5.675]], "supercell_ang": [[0.0, -11.35, 0.0], [-11.35, 0.0, 0.0], [0.0, 0.0, -11.35]], "atoms": ["K 0.00 0.00 0.00 → 0.71 0.71 0.71", "Ge 0.00 0.00 2.94 → -0.14 -0.14 3.08", "Ge 0.00 2.94 0.00 → -0.14 3.08 -0.14", "Ge 1.55 -1.55 1.55 → 1.56 -1.66 1.56", "Ge -1.55 1.55 1.55 → -1.66 1.56 1.56", "Ge 2.94 0.00 0.00 → 3.08 -0.14 -0.14", "Ge 1.55 1.55 -1.55 → 1.56 1.56 -1.66", "Ge -1.55 -1.55 -1.55 → -1.35 -1.35 -1.35", "Ge 0.00 -2.94 0.00 → 0.04 -2.86 0.04", "Ge 0.00 0.00 -2.94 → 0.04 0.04 -2.86", "Ge -2.94 0.00 0.00 → -2.86 0.04 0.04"]}, "run_times": ["r²SCAN single point, in the DFT code, 2 runs (65 atoms): 35 to 36 s each on 16 vCPUs (AMD EPYC).", "HSE06 single point, in the DFT code, 2 runs (65 atoms): 217 to 219 s each on 16 vCPUs (AMD EPYC).", "RPA+ single point, in the DFT code, 4 runs (65 atoms): 4,399 to 6,287 s each on 32 vCPUs (Intel Xeon)."]}